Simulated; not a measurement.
{"reaction": "CrO2Cl2 + Si2H6 → CrH(O)2Cl + SiH3SiH2Cl", "what": "Exchange of ligands in the gas: Cl on Cr changes places with H on the Si of Si2H6.", "about": "One reaction of two uncharged molecules in the gas. The first is a precursor for atomic layer or chemical vapour deposition, a fragment of one or the product of its earlier exchanges, and the other a co-reactant, etchant, by-product or radical that it may meet. Such reactions run where doses overlap, and are only analogues of those on a surface. The reaction was listed by rule, so the same pair may react faster in another way, and its molecules may never have been made. Each is taken as a monomer, though some, such as BH3 and many of Al's, dimerise. Formulas show which atoms are joined, and no multiple bonds.", "method": {"program": "PySCF 2.15.1, in Gaussian basis sets with density fitting. Elements beyond Kr have scalar-relativistic core potentials, and lighter ones no relativity.", "search": "The learned potential OrbMol-v2 searched each molecule's shapes, conformers and spins. It sought the path from random guesses with the bonds half made, and by drawing the free molecules together, and followed each saddle down on both sides. Isomers of one complex are taken to interconvert freely.", "structures": "The lowest few forms of each molecule and the lowest path's saddles were relaxed in ωB97X-D3(BJ), in def2-TZVP with def2-SVP on C and H. So were that path's intermediates, and the reactants' complex and the deepest one where the potential binds them by over 34 kJ/mol, in one whole spin. That functional also gave the harmonic vibrations (by finite differences), the dipoles, the Mayer bond orders and the Hirshfeld charges, whose free atoms are spherical, spin-restricted Hartree–Fock ones.", "energies": "Single points on those structures in def2-TZVPD, with no counterpoise correction. ωB97M-V is the main method, and each molecule has the spin that is lowest in it. Open shells are unrestricted, and so is a singlet saddle, pair's complex or molecule with a partly filled d shell, where ωB97X-D3(BJ) finds that lower. Those states were tested for stability only in that functional, from which the others start. The d⁰ molecules of Cr, Ru and Os were tested too, unless a doubt says otherwise, but are taken as open shells only where all four functionals prefer that by 8 kJ/mol or more, since exact exchange favours it. Other singlet molecules are restricted and untested. r²SCAN has no exact exchange, and usually puts barriers too low. Spin–orbit coupling is left out, but for the levels of free O, OH and halogen atoms, which are from separate first-order PBE0 runs in our DFT code.", "CCSD(T)": "On restricted Hartree–Fock orbitals with a frozen core, in def2-TZVPP, plus MP2's change on going to def2-QZVPP. It isn't extrapolated to a complete basis. Transition metals' outer s and p shells, and the d shells of Ga to Br and In to I, are correlated in these valence bases with no counterpoise correction, which overbinds their saddles and complexes (by up to 26 kJ/mol, or 39%, in a few tests in MP2).", "thermal_terms": "Ideal gases at 1 bar, of rigid rotors with unscaled harmonic vibrations, each in one conformer. The entropy of modes under about 100 cm⁻¹ is damped by Grimme's formula. All the methods share these terms.", "rates": "Transition-state theory from the free reactants over each saddle, with Eckart's tunnelling. That is in series with their meeting, as hard spheres 5 Å across, and with the products' parting, by detailed balance with such a meeting (or for a single product, with its falling apart at kT/h). They're forward rates, in the limit of high pressure, with any complex in a steady state. An error of 10 kJ/mol changes one eightfold at 300 °C. The shared entropies' error can be tenfold too, and isn't in the spread."}, "known_errors": ["Against measurements on small molecules, ωB97M-V missed three of our five marks. Its reaction enthalpies are off by 7 kJ/mol on average (8%) in 27 cases with no transition metal, which passed, and by 20 (24%) in 14 with one, which missed. Its 16 rates of abstraction are off threefold on average, which passed. Its 12 other rates are off twentyfold, and their changes between like cases by 106%, which missed. The worst are its only two of transition metals: Ti(NMe2)4 with NH3 is ten million times too slow, for no known reason, and Fe(CO)4 with H2, which changes spin, 20,000 times too fast. Its 20 activation energies are off by 7 kJ/mol (42%), which missed. In that order CCSD(T), which lacks that Ti case, is off by 6%, 16%, elevenfold, eightfold and 21%. Four more cases have no calculated rate. Nearly all the rates are of silanes and germanes, and none is of Mo, W, Ru, Rh or Ir, nor of an exchange between centres, a silylation, an addition to an oxo or a transfer of O.", "In 47 random cases with a rate, most of them small, a separate search from other random starts gave one over ten times higher in 1 (2%), by 300,000 times, and over ten times lower in 2.", "DFT refines only the potential's lowest saddle for a stage, unless that fails. "], "molecules": {"CrO2Cl2": {"spin": "singlet", "reacting_bonds": ["Cr–Cl 2.11 Å, order 1.05"], "charges_e": ["Cr +0.70"], "dipole_D": 0.34, "symmetry_number": 2}, "Si2H6": {"spin": "singlet", "reacting_bonds": ["Si–H 1.49 Å, order 0.95"], "charges_e": ["Si +0.20"], "dipole_D": 0.0, "symmetry_number": 6}, "CrH(O)2Cl": {"spin": "singlet", "reacting_bonds": ["Cr–H 1.55 Å, order 0.83"], "charges_e": ["Cr +0.69"], "dipole_D": 0.98, "symmetry_number": 1}, "SiH3SiH2Cl": {"spin": "singlet", "reacting_bonds": ["Si–Cl 2.06 Å, order 1.11"], "charges_e": ["Si +0.25"], "dipole_D": 1.44, "symmetry_number": 1}}, "reaction_enthalpy_at_298_K_kJ_mol": {"ωB97M-V": -12.4, "PW6B95-D3(BJ)": 4.1, "PBE0-D3(BJ)": 5.7, "r²SCAN-D4": 24.1, "CCSD(T)": -0.6, "range": "36.5 kJ/mol, 389% of their mean size", "signs": "differ"}, "of_which_zero_point_kJ_mol": -0.2, "reaction_entropy_at_298_K_J_mol_K": 26.9, "ωB97M-V_reaction_free_energy_at_1_bar_kJ_mol": {"100 °C": -22.2, "200 °C": -24.7, "300 °C": -27.0, "400 °C": -29.4}, "paths": [{"whole_spin": "singlet", "tries": 192, "path": "The lowest found. A lower one may exist.", "stages": [{"saddle_between": "the reactants' complex and the products' complex, by descents in DFT", "imaginary_mode_cm-1": "200i", "enthalpy_over_the_free_reactants_at_298_K_kJ_mol": {"ωB97M-V": 97.7, "PW6B95-D3(BJ)": 93.8, "PBE0-D3(BJ)": 90.6, "r²SCAN-D4": 99.8, "CCSD(T)": 92.1, "range": "9.2 kJ/mol, 10% of their mean size", "signs": "agree"}, "of_which_zero_point_kJ_mol": 3.4, "entropy_at_298_K_J_mol_K": -151.9, "parting": ["Cr–Cl 2.38 Å, order 0.65", "Si–H 1.74 Å, order 0.34"], "forming": ["Cr–H 1.61 Å, order 0.55", "Si–Cl 2.35 Å, order 0.60"], "other_bonds_between_the_two": ["Cr–Si 3.01 Å, order 0.20"], "charge_on_the_first_reactants_atoms_e": -0.12, "structure_Å": "Cr 0.00 0.00 0.00; Cl 0.41 2.06 -0.57; Cl -2.11 0.46 -1.00; O 0.99 -0.87 -0.79; O 0.32 -0.04 1.50; Si -2.24 -1.86 -0.73; H -0.97 -1.25 0.29; H -1.76 -3.03 0.07; H -1.76 -2.11 -2.11; Si -4.52 -1.68 -0.31; H -5.15 -0.83 -1.36; H -5.14 -3.03 -0.28; H -4.67 -1.03 1.02"}]}], "rates": {"°C": [100, 200, 300, 400], "log10_rate_constant_cm3_per_molecule_and_s": {"ωB97M-V": [-28.1, -25.2, -23.2, -21.9], "PW6B95-D3(BJ)": [-27.6, -24.8, -22.9, -21.6], "PBE0-D3(BJ)": [-27.1, -24.4, -22.6, -21.3], "r²SCAN-D4": [-28.4, -25.4, -23.4, -22.0], "CCSD(T)": [-27.4, -24.6, -22.7, -21.4], "range": [1.3, 1.0, 0.8, 0.7]}, "ωB97M-V_log10_chance_per_collision": [-18.7, -15.8, -13.9, -12.5], "ωB97M-V_limited_at_300_°C_by": "a saddle", "ωB97M-V_tunnelling_factor_at_the_highest_saddle": [1.0, 1.0, 1.0, 1.0]}, "doubts": ["Some of these results are doubtful; see the notes after them."], "notes_on_the_results": {"doubts": ["In ωB97X-D3(BJ) CrH(O)2Cl has a singlet form at least 148 kJ/mol lower, in which a new H–O bond has formed and a ligand has left the Cr, so it may not last."]}, "run_times": ["search over shapes, conformers and spins, with the learned potential OrbMol-v2, 4 runs (5 to 8 atoms): 12 to 19 s each on 4 vCPUs (AMD EPYC, Intel Xeon).", "ωB97X-D3(BJ) relaxations and vibrations, and single points in four functionals, in PySCF, 4 runs (5 atoms): 128 to 1,545 s each on 8 vCPUs (AMD EPYC, Intel Xeon).", "ωB97X-D3(BJ) relaxations and vibrations, and single points in four functionals, in PySCF, 2 runs (8 atoms): 60 to 114 s each on 4 vCPUs (AMD EPYC, Intel Xeon).", "search for a reaction's path, with the learned potential OrbMol-v2, 2 runs (13 atoms): 261 to 519 s each on 16 vCPUs (AMD EPYC).", "ωB97X-D3(BJ) saddle search and vibrations, and single points in four functionals, in PySCF (13 atoms): 2,580 s on 8 vCPUs (AMD EPYC).", "CCSD(T) in a triple-zeta basis, and MP2 in that and a quadruple-zeta one, in PySCF (13 atoms): 4,286 s on 16 vCPUs (AMD EPYC).", "CCSD(T) in a triple-zeta basis, and MP2 in that and a quadruple-zeta one, in PySCF, 2 runs (5 atoms): 278 to 375 s each on 8 vCPUs (AMD EPYC).", "CCSD(T) in a triple-zeta basis, and MP2 in that and a quadruple-zeta one, in PySCF, 2 runs (8 atoms): 59 to 179 s each on 4 vCPUs (AMD EPYC)."]}